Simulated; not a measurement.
{"reaction": "Ta(CH3)3Cl2 + F → Ta(CH2)(CH3)2Cl2 + HF", "what": "Abstraction in the gas: F takes H from C.", "about": "One reaction of two uncharged molecules in the gas. The first is a precursor for atomic layer or chemical vapour deposition, a fragment of one or the product of its earlier exchanges, and the other a co-reactant, etchant, by-product or radical that it may meet. Such reactions run where doses overlap, and are only analogues of those on a surface. The reaction was listed by rule, so the same pair may react faster in another way, and its molecules may never have been made. Each is taken as a monomer, though some, such as BH3 and many of Al's, dimerise. Formulas show which atoms are joined, and no multiple bonds.", "method": {"program": "PySCF 2.15.1, in Gaussian basis sets with density fitting. Elements beyond Kr have scalar-relativistic core potentials, and lighter ones no relativity.", "search": "The learned potential OrbMol-v2 searched each molecule's shapes, conformers and spins. It sought the path from random guesses with the bonds half made, and by drawing the free molecules together, and followed each saddle down on both sides. Isomers of one complex are taken to interconvert freely.", "structures": "The lowest few forms of each molecule and the lowest path's saddles were relaxed in ωB97X-D3(BJ), in def2-TZVP with def2-SVP on C and H. So were that path's intermediates, and the reactants' complex and the deepest one where the potential binds them by over 34 kJ/mol, in one whole spin. That functional also gave the harmonic vibrations (by finite differences), the dipoles, the Mayer bond orders and the Hirshfeld charges, whose free atoms are spherical, spin-restricted Hartree–Fock ones.", "energies": "Single points on those structures in def2-TZVPD, with no counterpoise correction. ωB97M-V is the main method, and each molecule has the spin that is lowest in it. Open shells are unrestricted, and so is a singlet saddle, pair's complex or molecule with a partly filled d shell, where ωB97X-D3(BJ) finds that lower. Those states were tested for stability only in that functional, from which the others start. The d⁰ molecules of Cr, Ru and Os were tested too, unless a doubt says otherwise, but are taken as open shells only where all four functionals prefer that by 8 kJ/mol or more, since exact exchange favours it. Other singlet molecules are restricted and untested. r²SCAN has no exact exchange, and usually puts barriers too low. Spin–orbit coupling is left out, but for the levels of free O, OH and halogen atoms, which are from separate first-order PBE0 runs in our DFT code.", "CCSD(T)": "On restricted Hartree–Fock orbitals with a frozen core, in def2-TZVPP, plus MP2's change on going to def2-QZVPP. It isn't extrapolated to a complete basis. Transition metals' outer s and p shells, and the d shells of Ga to Br and In to I, are correlated in these valence bases with no counterpoise correction, which overbinds their saddles and complexes (by up to 26 kJ/mol, or 39%, in a few tests in MP2).", "thermal_terms": "Ideal gases at 1 bar, of rigid rotors with unscaled harmonic vibrations, each in one conformer. The entropy of modes under about 100 cm⁻¹ is damped by Grimme's formula. All the methods share these terms.", "rates": "Transition-state theory from the free reactants over each saddle, with Eckart's tunnelling. That is in series with their meeting, as hard spheres 5 Å across, and with the products' parting, by detailed balance with such a meeting (or for a single product, with its falling apart at kT/h). They're forward rates, in the limit of high pressure, with any complex in a steady state. An error of 10 kJ/mol changes one eightfold at 300 °C. The shared entropies' error can be tenfold too, and isn't in the spread."}, "known_errors": ["Against measurements on small molecules, ωB97M-V missed three of our five marks. Its reaction enthalpies are off by 7 kJ/mol on average (8%) in 27 cases with no transition metal, which passed, and by 20 (24%) in 14 with one, which missed. Its 16 rates of abstraction are off threefold on average, which passed. Its 12 other rates are off twentyfold, and their changes between like cases by 106%, which missed. The worst are its only two of transition metals: Ti(NMe2)4 with NH3 is ten million times too slow, for no known reason, and Fe(CO)4 with H2, which changes spin, 20,000 times too fast. Its 20 activation energies are off by 7 kJ/mol (42%), which missed. In that order CCSD(T), which lacks that Ti case, is off by 6%, 16%, elevenfold, eightfold and 21%. Four more cases have no calculated rate. Nearly all the rates are of silanes and germanes, and none is of Mo, W, Ru, Rh or Ir, nor of an exchange between centres, a silylation, an addition to an oxo or a transfer of O.", "In 47 random cases with a rate, most of them small, a separate search from other random starts gave one over ten times higher in 1 (2%), by 300,000 times, and over ten times lower in 2.", "DFT refines only the potential's lowest saddle for a stage, unless that fails. "], "molecules": {"Ta(CH3)3Cl2": {"spin": "singlet", "reacting_bonds": ["C–H 1.10 Å, order 0.93"], "charges_e": ["Ta +0.68", "C -0.27"], "dipole_D": 0.05, "symmetry_number": 6}, "F": {"spin": "doublet", "dipole_D": 0.0, "symmetry_number": 1}, "Ta(CH2)(CH3)2Cl2": {"search": "This form is from a further search, which made its ligands change places. It's 20 kJ/mol under the first search's in ωB97M-V, from which the path was sought.", "spin": "doublet", "charges_e": ["Ta +0.65"], "dipole_D": 0.53, "symmetry_number": 2}, "HF": {"spin": "singlet", "reacting_bonds": ["F–H 0.93 Å, order 0.97"], "charges_e": ["F -0.22"], "dipole_D": 1.9, "symmetry_number": 1}}, "reaction_enthalpy_at_298_K_kJ_mol": {"ωB97M-V": -153.7, "PW6B95-D3(BJ)": -157.2, "PBE0-D3(BJ)": -156.4, "r²SCAN-D4": -168.0, "CCSD(T)": -158.6, "range": "14.3 kJ/mol, 9% of their mean size", "signs": "agree"}, "of_which_zero_point_kJ_mol": -10.1, "reaction_entropy_at_298_K_J_mol_K": 31.8, "ωB97M-V_reaction_free_energy_at_1_bar_kJ_mol": {"100 °C": -165.7, "200 °C": -169.1, "300 °C": -172.6, "400 °C": -176.1}, "paths": [{"whole_spin": "doublet", "tries": 88, "path": "The lowest found. A lower one may exist.", "stages": [{"no_barrier": "On the potential the free reactants can fall together into the products' complex with no barrier. ωB97X-D3(BJ) single points at 18 places on that approach, from +2 to -156 kJ/mol over those molecules in their lowest spins, show none over 4 kJ/mol, though one between two of them wouldn't show, and that functional and basis tend to bind more than ωB97M-V does."}], "lowest_complexes_found": [{"what": "the reactants' complex", "enthalpy_over_the_free_reactants_at_298_K_kJ_mol": {"ωB97M-V": -307.9, "PW6B95-D3(BJ)": -308.6, "PBE0-D3(BJ)": -300.9, "r²SCAN-D4": -329.7, "range": "28.8 kJ/mol, 9% of their mean size", "signs": "agree"}, "entropy_at_298_K_J_mol_K": -112.1, "parting": ["C–H 1.10 Å, order 0.94"], "forming": ["F–H 2.68 Å, order 0.00"], "other_bonds_between_the_two": ["Ta–F 1.88 Å, order 1.04"], "charge_on_the_first_reactants_atoms_e": 0.22, "spin_on_them": 0.99}]}], "rates": {"no_saddle": "The methods enter only by the reaction's free energy, so their agreement says nothing of the rate's error.", "°C": [100, 200, 300, 400], "log10_rate_constant_cm3_per_molecule_and_s": {"hard spheres": [-9.3, -9.2, -9.2, -9.2]}, "ωB97M-V_log10_chance_per_collision": [0.0, 0.0, 0.0, 0.0], "ωB97M-V_limited_at_300_°C_by": "the reactants' meeting, so this is only a ceiling, and the need to line up can make the real rate far lower"}, "doubts": ["Some of these results are doubtful; see the notes after them."], "notes_on_the_results": {"doubts": ["At 100 °C and 1 bar a complex's free energy in ωB97M-V is 101 kJ/mol under both the free reactants' and the products'. So once collisions have cooled it the pair can be held there, and the products may come far more slowly than this rate, which counts only free reactants."]}, "run_times": ["search over shapes, conformers and spins, with the learned potential OrbMol-v2, 3 runs (2 to 15 atoms): 12 to 43 s each on 4 vCPUs (AMD EPYC).", "ωB97X-D3(BJ) relaxations and vibrations, and single points in four functionals, in PySCF, 2 runs (14 to 15 atoms): 556 to 1,160 s each on 8 vCPUs (AMD EPYC, Intel Xeon).", "ωB97X-D3(BJ) relaxations and vibrations, and single points in four functionals, in PySCF, 2 runs (1 to 2 atoms): 7 to 10 s each on 4 vCPUs (AMD EPYC, Intel Xeon).", "search for a reaction's path, with the learned potential OrbMol-v2 (16 atoms): 423 s on 16 vCPUs (AMD EPYC).", "ωB97X-D3(BJ) single points along a path, in PySCF (16 atoms): 1,015 s on 8 vCPUs (AMD EPYC).", "ωB97X-D3(BJ) relaxation of a complex, its vibrations, and single points in four functionals, in PySCF (16 atoms): 997 s on 8 vCPUs (AMD EPYC).", "CCSD(T) in a triple-zeta basis, and MP2 in that and a quadruple-zeta one, in PySCF (15 atoms): 2,307 s on 16 vCPUs (AMD EPYC).", "CCSD(T) in a triple-zeta basis, and MP2 in that and a quadruple-zeta one, in PySCF, 2 runs (1 to 2 atoms): 4 to 5 s each on 4 vCPUs (AMD EPYC, Intel Xeon).", "search for forms with the ligands in other places, with the learned potential OrbMol-v2 (14 atoms): 40 s on 4 vCPUs (AMD EPYC).", "ωB97X-D3(BJ) relaxations and vibrations, and single points in four functionals, in PySCF (14 atoms): 742 s on 16 vCPUs (AMD EPYC).", "CCSD(T) in a triple-zeta basis, and MP2 in that and a quadruple-zeta one, in PySCF (14 atoms): 9,853 s on 32 vCPUs (Intel Xeon)."]}